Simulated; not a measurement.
{"reaction": "Ir(acac)(CO)2 + SiCl4 → IrCl(CO)2 + SiCl3OC(CH3)(CHC(CH3)(O))", "what": "Exchange of ligands in the gas: acac on Ir changes places with Cl on the Si of SiCl4.", "abbreviations": {"acac": "acetylacetonate, C5H7O2"}, "about": "One reaction of two uncharged molecules in the gas. The first is a precursor for atomic layer or chemical vapour deposition, a fragment of one or the product of its earlier exchanges, and the other a co-reactant, etchant, by-product or radical that it may meet. Such reactions run where doses overlap, and are only analogues of those on a surface. The reaction was listed by rule, so the same pair may react faster in another way, and its molecules may never have been made. Each is taken as a monomer, though some, such as BH3 and many of Al's, dimerise. Formulas show which atoms are joined, and no multiple bonds.", "method": {"program": "PySCF 2.15.1, in Gaussian basis sets with density fitting. Elements beyond Kr have scalar-relativistic core potentials, and lighter ones no relativity.", "search": "The learned potential OrbMol-v2 searched each molecule's shapes, conformers and spins. It sought the path from random guesses with the bonds half made, and by drawing the free molecules together, and followed each saddle down on both sides. Isomers of one complex are taken to interconvert freely.", "structures": "The lowest few forms of each molecule and the lowest path's saddles were relaxed in ωB97X-D3(BJ), in def2-TZVP with def2-SVP on C and H. So were that path's intermediates, and the reactants' complex and the deepest one where the potential binds them by over 34 kJ/mol, in one whole spin. That functional also gave the harmonic vibrations (by finite differences), the dipoles, the Mayer bond orders and the Hirshfeld charges, whose free atoms are spherical, spin-restricted Hartree–Fock ones.", "energies": "Single points on those structures in def2-TZVPD, with no counterpoise correction. ωB97M-V is the main method, and each molecule has the spin that is lowest in it. Open shells are unrestricted, and so is a singlet saddle, pair's complex or molecule with a partly filled d shell, where ωB97X-D3(BJ) finds that lower. Those states were tested for stability only in that functional, from which the others start. The d⁰ molecules of Cr, Ru and Os were tested too, unless a doubt says otherwise, but are taken as open shells only where all four functionals prefer that by 8 kJ/mol or more, since exact exchange favours it. Other singlet molecules are restricted and untested. r²SCAN has no exact exchange, and usually puts barriers too low. Spin–orbit coupling is left out, but for the levels of free O, OH and halogen atoms, which are from separate first-order PBE0 runs in our DFT code.", "thermal_terms": "Ideal gases at 1 bar, of rigid rotors with unscaled harmonic vibrations, each in one conformer. The entropy of modes under about 100 cm⁻¹ is damped by Grimme's formula. All the methods share these terms.", "rates": "Transition-state theory from the free reactants over each saddle, with Eckart's tunnelling. That is in series with their meeting, as hard spheres 5 Å across, and with the products' parting, by detailed balance with such a meeting (or for a single product, with its falling apart at kT/h). They're forward rates, in the limit of high pressure, with any complex in a steady state. An error of 10 kJ/mol changes one eightfold at 300 °C. The shared entropies' error can be tenfold too, and isn't in the spread."}, "known_errors": ["Against measurements on small molecules, ωB97M-V missed three of our five marks. Its reaction enthalpies are off by 7 kJ/mol on average (8%) in 27 cases with no transition metal, which passed, and by 20 (24%) in 14 with one, which missed. Its 16 rates of abstraction are off threefold on average, which passed. Its 12 other rates are off twentyfold, and their changes between like cases by 106%, which missed. The worst are its only two of transition metals: Ti(NMe2)4 with NH3 is ten million times too slow, for no known reason, and Fe(CO)4 with H2, which changes spin, 20,000 times too fast. Its 20 activation energies are off by 7 kJ/mol (42%), which missed. In that order CCSD(T), which lacks that Ti case, is off by 6%, 16%, elevenfold, eightfold and 21%. Four more cases have no calculated rate. Nearly all the rates are of silanes and germanes, and none is of Mo, W, Ru, Rh or Ir, nor of an exchange between centres, a silylation, an addition to an oxo or a transfer of O.", "In 47 random cases with a rate, most of them small, a separate search from other random starts gave one over ten times higher in 1 (2%), by 300,000 times, and over ten times lower in 2.", "DFT refines only the potential's lowest saddle for a stage, unless that fails. "], "molecules": {"Ir(acac)(CO)2": {"spin": "singlet", "reacting_bonds": ["Ir–O 2.04 Å, order 0.47; summed over that group's 2 donor atoms, 0.94"], "charges_e": ["Ir +0.09"], "dipole_D": 4.24, "symmetry_number": 2}, "SiCl4": {"spin": "singlet", "reacting_bonds": ["Si–Cl 2.02 Å, order 1.25"], "charges_e": ["Si +0.34"], "dipole_D": 0.01, "symmetry_number": 12}, "IrCl(CO)2": {"spin": "singlet", "reacting_bonds": ["Ir–Cl 2.23 Å, order 0.98"], "charges_e": ["Ir +0.11"], "dipole_D": 1.59, "symmetry_number": 2}, "SiCl3OC(CH3)(CHC(CH3)(O))": {"spin": "singlet", "reacting_bonds": ["Si–O 1.72 Å, order 0.93; summed over that group's 2 donor atoms, 1.65"], "charges_e": ["Si +0.38"], "dipole_D": 8.16, "symmetry_number": 1}}, "reaction_enthalpy_at_298_K_kJ_mol": {"ωB97M-V": 105.5, "PW6B95-D3(BJ)": 100.0, "PBE0-D3(BJ)": 103.8, "r²SCAN-D4": 105.7, "range": "5.7 kJ/mol, 5% of their mean size", "signs": "agree"}, "of_which_zero_point_kJ_mol": -1.5, "reaction_entropy_at_298_K_J_mol_K": 33.7, "ωB97M-V_reaction_free_energy_at_1_bar_kJ_mol": {"100 °C": 93.2, "200 °C": 90.3, "300 °C": 87.5, "400 °C": 84.7}, "paths": [{"whole_spin": "singlet", "tries": 192, "path": "The lowest found. A lower one may exist.", "stages": [{"saddle_between": "the reactants' complex and an intermediate with both the old and the new bonds, by descents on the potential, whose saddle is like this one", "imaginary_mode_cm-1": "54i", "enthalpy_over_the_free_reactants_at_298_K_kJ_mol": {"ωB97M-V": 83.9, "PW6B95-D3(BJ)": 88.2, "PBE0-D3(BJ)": 92.1, "r²SCAN-D4": 97.4, "range": "13.5 kJ/mol, 15% of their mean size", "signs": "agree"}, "of_which_zero_point_kJ_mol": 1.6, "entropy_at_298_K_J_mol_K": -184.0, "parting": ["Ir–O 2.09 Å, order 0.36; summed over that group's 2 donor atoms, 0.45", "Si–Cl 2.15 Å, order 0.91"], "forming": ["Ir–Cl 2.56 Å, order 0.33", "Si–O 1.84 Å, order 0.67"], "charge_on_the_first_reactants_atoms_e": 0.18, "structure_Å": "Ir 0.00 0.00 0.00; C -0.69 -4.18 1.13; H -0.69 -4.47 0.07; H 0.05 -4.76 1.69; H -1.68 -4.40 1.56; C -0.43 -2.70 1.27; O -0.57 -2.00 0.23; C -0.07 -2.20 2.56; H 0.34 -2.91 3.29; C -0.34 -0.92 2.99; C 0.00 -0.44 4.36; H 0.67 0.42 4.28; H -0.91 -0.10 4.88; H 0.48 -1.23 4.95; O -0.92 -0.06 2.16; C 1.45 -0.49 -0.99; O 2.35 -0.82 -1.62; C 0.51 1.76 -0.18; O 0.82 2.86 -0.28; Cl -2.44 0.75 0.19; Si -2.47 0.92 2.33; Cl -4.27 2.02 2.23; Cl -1.38 2.45 3.19; Cl -3.29 -0.60 3.48"}, {"saddle_between": "an intermediate with both the old and the new bonds and the products' complex, by descents on the potential, whose saddle is like this one", "imaginary_mode_cm-1": "72i", "enthalpy_over_the_free_reactants_at_298_K_kJ_mol": {"ωB97M-V": 44.1, "PW6B95-D3(BJ)": 38.8, "PBE0-D3(BJ)": 50.4, "r²SCAN-D4": 55.9, "range": "17.1 kJ/mol, 36% of their mean size", "signs": "agree"}, "of_which_zero_point_kJ_mol": 3.2, "entropy_at_298_K_J_mol_K": -194.2, "parting": ["Ir–O 2.25 Å, order 0.15", "Si–Cl 2.35 Å, order 0.65"], "forming": ["Ir–Cl 2.37 Å, order 0.54", "Si–O 1.78 Å, order 0.84; summed over that group's 2 donor atoms, 1.42"], "other_bonds_between_the_two": ["Ir–Cl 2.75 Å, order 0.24"], "charge_on_the_first_reactants_atoms_e": 0.3, "structure_Å": "Ir 0.00 0.00 0.00; C -4.91 3.72 1.64; H -5.87 3.51 1.15; H -5.06 3.80 2.73; H -4.53 4.67 1.23; C -3.95 2.62 1.29; O -3.61 2.58 0.06; C -3.48 1.72 2.26; H -3.84 1.80 3.28; C -2.48 0.80 1.98; C -1.83 -0.03 3.04; H -1.61 -1.03 2.64; H -2.48 -0.10 3.93; H -0.88 0.44 3.35; O -2.01 0.65 0.77; C 1.09 0.53 1.39; O 1.74 0.88 2.26; C 1.31 -1.15 -0.56; O 2.11 -1.88 -0.92; Cl -4.43 -0.09 -0.45; Si -2.82 1.26 -0.82; Cl -0.94 2.41 -0.92; Cl -1.57 -0.53 -1.70; Cl -3.46 1.88 -2.70"}], "lowest_complexes_found": [{"what": "the products' complex", "enthalpy_over_the_free_reactants_at_298_K_kJ_mol": {"ωB97M-V": -20.2, "PW6B95-D3(BJ)": -21.4, "PBE0-D3(BJ)": -15.7, "r²SCAN-D4": -6.4, "range": "15.0 kJ/mol, 94% of their mean size", "signs": "agree"}, "entropy_at_298_K_J_mol_K": -168.0, "parting": ["Ir–O 3.47 Å, order 0.00", "Si–Cl 2.53 Å, order 0.48"], "forming": ["Ir–Cl 2.36 Å, order 0.54", "Si–O 1.76 Å, order 0.87; summed over that group's 2 donor atoms, 1.73"], "other_bonds_between_the_two": ["Ir–Cl 2.37 Å, order 0.51"], "charge_on_the_first_reactants_atoms_e": 0.21}, {"what": "an intermediate with both the old and the new bonds", "enthalpy_over_the_free_reactants_at_298_K_kJ_mol": {"ωB97M-V": 38.7, "PW6B95-D3(BJ)": 35.2, "PBE0-D3(BJ)": 47.0, "r²SCAN-D4": 53.4, "range": "18.2 kJ/mol, 42% of their mean size", "signs": "agree"}, "entropy_at_298_K_J_mol_K": -181.5, "parting": ["Ir–O 2.14 Å, order 0.24", "Si–Cl 2.35 Å, order 0.64"], "forming": ["Ir–Cl 2.36 Å, order 0.55", "Si–O 1.78 Å, order 0.83; summed over that group's 2 donor atoms, 1.32"], "charge_on_the_first_reactants_atoms_e": 0.35}]}], "rates": {"°C": [100, 200, 300, 400], "log10_rate_constant_cm3_per_molecule_and_s": {"ωB97M-V": [-27.9, -25.3, -23.6, -22.3], "PW6B95-D3(BJ)": [-28.5, -25.8, -24.0, -22.7], "PBE0-D3(BJ)": [-29.0, -26.2, -24.3, -23.0], "r²SCAN-D4": [-29.8, -26.8, -24.8, -23.4], "range": [1.9, 1.5, 1.2, 1.1]}, "ωB97M-V_log10_chance_per_collision": [-18.2, -15.6, -14.0, -12.8], "ωB97M-V_limited_at_300_°C_by": "a saddle", "ωB97M-V_tunnelling_factor_at_the_highest_saddle": [1.0, 1.0, 1.0, 1.0]}, "run_times": ["search over shapes, conformers and spins, with the learned potential OrbMol-v2, 4 runs (5 to 19 atoms): 10 to 119 s each on 4 vCPUs (AMD EPYC, Intel Xeon).", "ωB97X-D3(BJ) relaxations and vibrations, and single points in four functionals, in PySCF, 3 runs (6 to 19 atoms): 1,150 to 1,696 s each on 16 vCPUs (AMD EPYC).", "ωB97X-D3(BJ) relaxations and vibrations, and single points in four functionals, in PySCF (5 atoms): 105 s on 8 vCPUs (AMD EPYC).", "search for a reaction's path, with the learned potential OrbMol-v2, 2 runs (24 atoms): 1,146 to 1,760 s each on 16 vCPUs (AMD EPYC).", "ωB97X-D3(BJ) saddle search and vibrations, and single points in four functionals, in PySCF, 2 runs (24 atoms): 2,801 to 4,065 s each on 32 vCPUs (AMD EPYC).", "ωB97X-D3(BJ) relaxation of a complex, its vibrations, and single points in four functionals, in PySCF, 2 runs (24 atoms): 5,226 to 6,094 s each on 32 vCPUs (AMD EPYC)."]}